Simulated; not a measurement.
{"property": "nucleation of a metal on a surface: a small cluster, flat against heaped", "metal": "Au", "atoms": 5, "substrate": "Cu(100)", "series": ["Au clusters on Cu(100), by the number of atoms", "Clusters of 5 atoms on Cu(100), by the metal", "Clusters of 5 Au atoms, by the substrate"], "slab": "The slab was cut from the bulk crystal, and its lowest 32 atoms are held. Its cell has 80 atoms.", "method": "Plane-wave PAW DFT, with a dipole correction, a 3×3 k-mesh and 0.15 eV of Gaussian smearing, from which the energies are extrapolated to none. r²SCAN+rVV10 (cutoff 450 eV) chose the structures. RPBE (420 eV) and PBEsol (420 eV) relaxed those again wherever they give a value, with no wider search. Each of these has its own lattice constant. In the DFT code each final energy had a search for lower electronic states with collinear spins, which doesn't try every magnetic order. There is no spin–orbit, zero-point or thermal term, and no vibrations were calculated. The free atom is in each method's lowest state, which needn't be the real atom's.", "search": "The learned potentials PET-MAD-S v1.6.0 and PET-OMat-S v1.0.0 (with D3) relaxed 240 random, grown and altered starts, and any that split or came within 4.3 Å of its periodic image was dropped. r²SCAN+rVV10 at 450 eV on a 2×2 k-mesh shifted off Γ began to relax 19 of their low structures, and went on with 8, of which 4 had the full settings. A potential also chose some of the relaxations' steps, but every structure here ends on DFT's own forces (at most 0.06 eV/Å, or 0.08 in the other relaxed methods).", "definitions": "A cluster is heaped if an atom sits on top of others, or stands over 1.2 Å above one and clearly further from the slab, so an upright one counts. Any other is called flat, and can be tilted, puckered or even three-dimensional. Either may be a saddle. One under which a bond of the slab has parted counts apart, as reacted. Reactions, alloying and defects weren't searched for. But for their difference, the energies are of the lower of flat and heaped, and a positive binding is a gain.", "known_errors": "This method missed our own marks against measurements. In r²SCAN+rVV10, dimers' binding on metals had a median error of 47% (0.09 eV; always guessing the measured median gives 34%), too strong in 6 of 14, with the right sign in 10 of 11 changes over 0.1 eV. Lone atoms' binding, nearly all on metals, had a median error of 26% (0.53 eV; always guessing the measured median gives 15%), too strong in 21 of 26, with the right sign in 48 of 62 changes over 0.1 eV. Whether the flat cluster of six is the lower gave the observed wetting in 50 of 59 pairs, and wrongly said 'wets' in 9 and 'does not wet' in 0, while guessing that metals alone are wetted gets 50. No nitride, silica or passivated face was among these. A search of twice the effort from another seed, on 25 random pairs of this sort, ended over 0.1 eV lower for 8 of 129 structures and as much higher for 1 (by at most 1.2 eV, or 11% of that one's binding against free atoms). It found 6 forms that the first hadn't, and missed 3. With a denser mesh (and a metal one layer thicker) or a wider sheet, the binding per atom of 12 clusters of four against free atoms moved by at most 0.09 eV (2%). Heaped less flat moved by at most 0.11 eV (10% of its mean size), but for one case whose new search missed the lowest heap, by 2.0 eV.", "doubts": ["Some of these results are doubtful; see the notes after them."], "energies_eV": {"heaped less flat, for the whole cluster (positive if flat is lower)": {"r²SCAN+rVV10": 1.04, "RPBE": 0.74, "PBEsol": 0.99}, "binding per atom, against lone adatoms": {"r²SCAN+rVV10": 0.13, "RPBE": 0.05, "PBEsol": 0.16}, "binding of the last atom, against a lone adatom": {"r²SCAN+rVV10": 0.22, "RPBE": 0.1, "PBEsol": 0.25}, "energy per atom over the bulk metal": {"r²SCAN+rVV10": -0.09, "RPBE": -0.25, "PBEsol": -0.07}, "binding per atom, against free atoms": {"r²SCAN+rVV10": 3.91, "RPBE": 2.71, "PBEsol": 3.81}, "binding against two clusters, of 3 and 2 atoms": {"r²SCAN+rVV10": 0.15, "RPBE": 0.0, "PBEsol": 0.15}}, "agreement_on_the_sign": {"heaped less flat, for the whole cluster (positive if flat is lower)": "all 3 methods agree", "binding per atom, against lone adatoms": "all 3 methods agree"}, "structures_in_r²SCAN+rVV10": {"surface_cell_ang": [[10.07, 0.0], [0.0, 10.07]], "flat": {"shape": "planar", "raised_atoms": 0, "distances_between_neighbours_ang": [2.69, 2.69, 2.71, 2.71], "each_atom's_nearest_in_the_slab_ang": ["Cu 2.52, Cu 2.52, Cu 2.62, Cu 2.62", "Cu 2.59, Cu 2.61, Cu 2.62, Cu 2.62", "Cu 2.59, Cu 2.61, Cu 2.62, Cu 2.62", "Cu 2.50, Cu 2.60, Cu 2.60, Cu 2.75", "Cu 2.52, Cu 2.52, Cu 2.62, Cu 2.62"], "heights_over_the_clean_slab's_highest_atom_but_H_ang": [1.85, 1.94, 1.94, 1.91, 1.85], "largest_move_of_a_slab_atom_but_H_ang": 0.1, "bader_charge_e": -1.46, "atoms'_Hirshfeld_moments_muB": [0.0, 0.0, 0.0, 0.0, 0.0], "moment_of_the_cell_muB": 0.0, "work_function_eV": 4.71, "binding_within_the_cluster_lifted_off_and_frozen_eV": 7.43, "binding_of_that_frozen_cluster_to_the_slab_eV": 12.11, "distance_to_its_periodic_image_ang": 4.7, "atoms_from_its_middle_ang": ["Au -3.70 -1.51 -0.05", "Au -1.01 -1.52 0.04", "Au 1.51 1.01 0.04", "Au 1.69 -1.69 0.01", "Au 1.51 3.70 -0.05"], "nearest_slab_atoms_ang": ["Cu 2.80 -2.80 -1.93", "Cu 0.21 4.82 -1.89", "Cu -4.82 -0.21 -1.89", "Cu 2.80 4.83 -1.89", "Cu -4.83 -2.80 -1.89", "Cu 0.25 -0.25 -1.84", "Cu 0.26 -2.81 -1.85", "Cu 2.81 -0.26 -1.85", "Cu -2.29 -2.81 -1.82", "Cu 2.81 2.29 -1.82", "Cu -2.30 -0.20 -1.82", "Cu 0.20 2.30 -1.82"]}, "heaped": {"shape": "three-dimensional", "raised_atoms": 1, "distances_between_neighbours_ang": [2.69, 2.69, 2.7, 2.88, 2.92, 2.92], "each_atom's_nearest_in_the_slab_ang": ["Cu 2.48, Cu 2.69, Cu 2.69", "Cu 2.49, Cu 2.55, Cu 2.55, Cu 2.63", "Cu 2.53, Cu 2.55, Cu 2.57, Cu 2.59", "Cu 2.53, Cu 2.55, Cu 2.57, Cu 2.59", "Cu 3.79"], "heights_over_the_clean_slab's_highest_atom_but_H_ang": [1.98, 1.82, 1.85, 1.85, 3.81], "largest_move_of_a_slab_atom_but_H_ang": 0.12, "bader_charge_e": -1.26, "atoms'_Hirshfeld_moments_muB": [0.0, 0.0, 0.0, 0.0, 0.0], "moment_of_the_cell_muB": 0.0, "work_function_eV": 4.72, "binding_within_the_cluster_lifted_off_and_frozen_eV": 7.57, "binding_of_that_frozen_cluster_to_the_slab_eV": 10.94, "distance_to_its_periodic_image_ang": 5.7, "atoms_from_its_middle_ang": ["Au -0.52 0.52 -0.28", "Au -2.55 2.55 -0.44", "Au -0.19 -2.38 -0.41", "Au 2.38 0.19 -0.41", "Au 0.89 -0.89 1.55"], "nearest_slab_atoms_ang": ["Cu -1.45 1.45 -2.38", "Cu -1.47 -3.61 -2.21", "Cu 3.61 1.47 -2.21", "Cu 3.63 -1.08 -2.23", "Cu 1.08 -3.63 -2.23", "Cu -3.98 1.41 -2.22", "Cu -1.41 3.98 -2.22", "Cu 1.06 -1.06 -2.24", "Cu -1.51 -1.06 -2.22", "Cu 1.06 1.51 -2.22", "Cu -3.96 3.96 -2.17"]}}, "lone_adatom": {"binding_against_the_free_atom_eV": {"r²SCAN+rVV10": 3.78, "RPBE": 2.66, "PBEsol": 3.65}, "in_r²SCAN+rVV10": {"each_atom's_nearest_in_the_slab_ang": ["Cu 2.53, Cu 2.53, Cu 2.54, Cu 2.54"], "heights_over_the_clean_slab's_highest_atom_but_H_ang": [1.8], "largest_move_of_a_slab_atom_but_H_ang": 0.06, "bader_charge_e": -0.4, "atoms'_Hirshfeld_moments_muB": [0.0], "moment_of_the_cell_muB": 0.0, "work_function_eV": 4.62}}, "free_atom's_unpaired_electrons": {"r²SCAN+rVV10": 1.0, "RPBE": 1.0, "PBEsol": 1.0}, "bulk_metal_cohesive_energy_eV": {"r²SCAN+rVV10": 3.82, "RPBE": 2.46, "PBEsol": 3.73}, "clean_slab_in_r²SCAN+rVV10": {"work_function_eV": 4.6}, "other_runs": "Those of the lone adatom, the clean slab and the other references are in this pair's record of two atoms, and each smaller cluster's in its own.", "notes_on_the_results": {"doubts": ["With 4 and 5 Au a learned potential gave a lower structure that came too near its periodic image, such as an endless chain, so a larger cell may hold a lower and longer shape."]}, "run_times": ["search for a cluster's structures on the learned potential PET-MAD-S v1.6.0 (85 atoms): 358 s on 8 vCPUs (Intel Xeon).", "search for a cluster's structures on the learned potential PET-OMat-S v1.0.0 (85 atoms): 229 s on 8 vCPUs (AMD EPYC).", "r²SCAN+rVV10 points of a first look at a cluster (first steps chosen on PET-MAD-S v1.6.0, corrected to them), in the DFT code, 9 runs (85 atoms): 150 to 214 s each on 8 vCPUs (AMD EPYC 9755).", "r²SCAN+rVV10 points of a first look at a cluster (first steps chosen on PET-OMat-S v1.0.0, corrected to them), in the DFT code, 10 runs (85 atoms): 112 to 219 s each on 8 vCPUs (AMD EPYC 9755, Intel Xeon).", "r²SCAN+rVV10 points that relax a cluster, with the search for lower states (first steps chosen on PET-MAD-S v1.6.0, corrected to them), in the DFT code, 3 runs (85 atoms): 827 to 1,088 s each on 16 vCPUs (Intel Xeon, Intel Xeon 6975P-C).", "r²SCAN+rVV10 points that relax a cluster, with the search for lower states (first steps chosen on PET-OMat-S v1.0.0, corrected to them), in the DFT code (85 atoms): 598 s on 16 vCPUs (AMD EPYC).", "RPBE points that relax a cluster, with the search for lower states (first steps chosen on PET-MAD-S v1.6.0, corrected to them), in the DFT code (85 atoms): 711 s on 16 vCPUs (AMD EPYC 9755).", "PBEsol points that relax a cluster, with the search for lower states (first steps chosen on PET-MAD-S v1.6.0, corrected to them), in the DFT code (85 atoms): 294 s on 16 vCPUs (AMD EPYC).", "r²SCAN+rVV10 single points of a cluster lifted off its slab, with the search for lower states, in the DFT code, 2 runs (5 atoms): 73 to 128 s each on 8 vCPUs (AMD EPYC 9755, Intel Xeon).", "RPBE points that relax a cluster, with the search for lower states (first steps chosen on PET-OMat-S v1.0.0, corrected to them), in the DFT code (85 atoms): 334 s on 16 vCPUs (Intel Xeon).", "PBEsol points that relax a cluster, with the search for lower states (first steps chosen on PET-OMat-S v1.0.0, corrected to them), in the DFT code (85 atoms): 256 s on 16 vCPUs (AMD EPYC)."]}